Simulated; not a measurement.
{"formula": "Y3Rh9Sn3B2", "space_group": "P-62m", "property": "orbital make-up of the electronic states", "method": {"name": "r²SCAN, with Löwdin's projections of the states", "program": "our DFT code", "known_error": "In our tests on 61 crystals, our DFT code and VASP agreed within 0.05 eV on a centre and 1 point on a share nine times in ten, but another choice of orbitals often changes a share by 10 to 60% of itself, and typically moves a centre by 0.1 eV, or by 0.3 for an early metal's d and 0.7 for a metal's p."}, "notes": ["Our DFT code projects the states on free atoms' orbitals, made orthogonal by Löwdin's method, and our own script averages over energy, so counts and shares are approximate.", "A shell's centre is the mean energy of the middle 80% of its filled states, over all its element's atoms, and its marks are the means around their 10% and 90% points. Its count includes its share of the bonds, so a formally empty shell has one too.", "Energies are from the Fermi level, and states are counted down to −12 eV, or −17 for Y 4d, Sn 5s, Sn 5p and B 2p. A shell may have gaps between its marks, so its centre is a mean and needn't be a level. Weight in a distant band can pull a mark far out, and the centre too.", "Densities of states are of both spins, and are converged to about 5%, except beside narrow peaks and in dips. Those at the Fermi level are averaged over about 0.1 eV, so beside a steep edge they take in its tail.", "The rest of the states lies in shells that aren't named, such as most elements' outer s, or in no orbital, as between the atoms. Most metals' empty p shells aren't projected on, so their neighbours' counts and shares take in part of that weight.", "The d shell of Y is wide enough to take in part of the neighbours' states, so its weight in the filled states and at the Fermi level can be too high.", "These states are calculated without spin–orbit coupling, which would split Sn 5p."], "values": {"filled_shells": {"Y 4d": {"electrons_per_atom": 2.0, "centre_eV": -2.87, "lower_mark_eV": -6.2, "upper_mark_eV": -0.8}, "Rh 4d": {"electrons_per_atom": 8.4, "centre_eV": -2.65, "lower_mark_eV": -4.7, "upper_mark_eV": -1.1}, "Sn 5s": {"electrons_per_atom": 1.2, "centre_eV": -8.53, "lower_mark_eV": -9.9, "upper_mark_eV": -5.0}, "Sn 5p": {"electrons_per_atom": 2.7, "centre_eV": -3.77, "lower_mark_eV": -6.2, "upper_mark_eV": -1.0}, "B 2p": {"electrons_per_atom": 2.4, "centre_eV": -3.97, "lower_mark_eV": -5.6, "upper_mark_eV": -1.1}}, "states_at_the_fermi_level_per_eV_per_atom": 0.31, "mean_states_per_eV_per_atom_in_ranges_from_the_fermi_level": {"−1.5 to 0 eV": 0.8, "−0.3 to 0 eV": 0.35, "0 to 0.3 eV": 0.24, "0 to 1.5 eV": 0.36}, "shares_at_the_fermi_level_percent": {"Rh 4d": 58, "Y 4d": 13, "Sn 5p": 11, "B 2p": 5, "Sn 5s": 1, "the rest": 12}, "states_at_the_fermi_level_per_eV_per_atom_of_its_element": {"Y 4d": 0.22, "Rh 4d": 0.33, "Sn 5s": 0.022, "Sn 5p": 0.2, "B 2p": 0.13}}, "structure": {"cell": {"a": 9.714, "c": 3.298}, "sites": [["Y", "3f", 0.4081, 0, 0], ["Rh", "3g", 0.1662, 0, 0.5], ["Rh", "6k", 0.1946, 0.7026, 0.5], ["Sn", "3f", 0.7541, 0, 0], ["B", "2c", "1/3", "2/3", 0]], "relaxed_in": "r²SCAN", "starting_structure": "a guess, made by putting other elements into another crystal's structure, and relaxing or resizing it with learned potentials"}, "ground_state": {"method": "r²SCAN", "program": "our DFT code", "energy_above_hull_meV_per_atom": 0, "magnetic_order": "none"}, "notes_on_the_results": {"notes": ["Within 1.5 eV of the Fermi level the density of states, per eV and atom and averaged over about 0.1 eV, is highest (1.67) at −1.35 eV. It stays above half of that from −2.53 to −1.02 eV, which reaches beyond those 1.5 eV. Within 1.5 eV of the Fermi level it is lowest (0.16) at +0.35 eV."]}, "run_times": {"this_property": ["Our DFT code, r²SCAN single point with density of states (17 atoms, 275 k-points, 1,280-point k-mesh for the density of states): 70 s on 16 vCPUs (AMD EPYC)."]}}